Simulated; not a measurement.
{"series": "Pd clusters on bare TiN(111), ending in Ti", "what_changes": "the number of atoms", "about": "These values are gathered from the members' own records, and the series may have further members that aren't given here. A pair of members is compared in the methods that have both. The methods disagree on it if two put it in opposite orders, each by more than any stated margin, and it's otherwise too close to tell if one is within that margin. Signs are counted likewise. A percentage is null where the mean size is within the margin. Agreement between methods doesn't show that they're right.", "quantities": [{"quantity": "binding of the last atom, against a lone adatom, in eV", "methods_and_checks": ["Slab DFT in our DFT code, on the lowest flat and heaped clusters that a search with learned potentials and DFT found. Each semilocal method relaxed those, and any hybrid's or VASP's values are single points. A positive binding is a gain. One that breaks or much stretches a bond of the slab counts as reacted, and is used only where no other was found, or where most clusters react. A cluster is heaped if an atom sits on top of others, or stands over 1.2 Å above one and clearly further from the slab, so an upright one counts. Any other is called flat, and can be tilted, puckered or even three-dimensional. Either may be a saddle. This method missed our own marks against measurements. In r²SCAN+rVV10, dimers' binding on metals had a median error of 47% (0.09 eV; always guessing the measured median gives 34%), too strong in 6 of 14, with the right sign in 10 of 11 changes over 0.1 eV. Lone atoms' binding, nearly all on metals, had a median error of 26% (0.53 eV; always guessing the measured median gives 15%), too strong in 21 of 26, with the right sign in 48 of 62 changes over 0.1 eV. Whether the flat cluster of six is the lower gave the observed wetting in 50 of 59 pairs, and wrongly said 'wets' in 9 and 'does not wet' in 0, while guessing that metals alone are wetted gets 50. No nitride, silica or passivated face was among these. The search can miss a form's lowest cluster, and the slab, its mesh or a sheet's cell can be too small. A search of twice the effort from another seed, on 25 random pairs whose surface mostly stays intact, ended over 0.1 eV lower for 8 of 129 structures and as much higher for 1 (by at most 1.2 eV, or 11% of that one's binding against free atoms). It found 6 forms that the first hadn't, and missed 3. With a denser mesh (and a metal one layer thicker) or a wider sheet, the binding per atom of 12 clusters of four against free atoms moved by at most 0.09 eV (2%). Heaped less flat moved by at most 0.11 eV (10% of its mean size), but for one case whose new search missed the lowest heap, by 2.0 eV."], "members": [{"member": "2 atoms", "note": "Its own record lists doubts.", "PBEsol": 0.17, "r²SCAN+rVV10": 0.12, "RPBE": 0.09}, {"member": "3 atoms", "note": "Its own record lists doubts.", "PBEsol": 0.27, "r²SCAN+rVV10": 0.26, "RPBE": 0.13}, {"member": "4 atoms", "note": "Its own record lists doubts.", "PBEsol": 0.27, "r²SCAN+rVV10": 0.24, "RPBE": 0.18}, {"member": "5 atoms", "note": "Its own record lists doubts.", "PBEsol": 0.37, "r²SCAN+rVV10": 0.35, "RPBE": 0.14}, {"member": "6 atoms", "note": "Its own record lists doubts.", "PBEsol": 0.5, "r²SCAN+rVV10": 0.48, "RPBE": 0.32}], "agreement": {"margin": 0.05, "all methods": {"on_each_member's_sign": {"agree": 5, "disagree": 0}, "on_each_pair's_order": {"agree": 5, "disagree": 0, "too_close_to_tell": 5}}, "r²SCAN+rVV10 against PBEsol": {"on_each_member's_sign": {"agree": 5, "disagree": 0}, "on_each_pair's_order": {"agree": 9, "disagree": 0, "too_close_to_tell": 1}, "mean_difference": -0.026, "mean_absolute_difference_as_percent_of_the_mean_size": 8.2, "mean_absolute_difference_in_changes_between_members_as_percent_of_their_mean_size": 11.8}, "RPBE against PBEsol": {"on_each_member's_sign": {"agree": 5, "disagree": 0}, "on_each_pair's_order": {"agree": 5, "disagree": 0, "too_close_to_tell": 5}, "mean_difference": -0.144, "mean_absolute_difference_as_percent_of_the_mean_size": 45.6, "mean_absolute_difference_in_changes_between_members_as_percent_of_their_mean_size": 51.3}}}, {"quantity": "energy per atom over the bulk metal, in eV", "methods_and_checks": ["Slab DFT in our DFT code, on the lowest flat and heaped clusters that a search with learned potentials and DFT found. Each semilocal method relaxed those, and any hybrid's or VASP's values are single points. A positive binding is a gain. One that breaks or much stretches a bond of the slab counts as reacted, and is used only where no other was found, or where most clusters react. A cluster is heaped if an atom sits on top of others, or stands over 1.2 Å above one and clearly further from the slab, so an upright one counts. Any other is called flat, and can be tilted, puckered or even three-dimensional. Either may be a saddle. This method missed our own marks against measurements. In r²SCAN+rVV10, dimers' binding on metals had a median error of 47% (0.09 eV; always guessing the measured median gives 34%), too strong in 6 of 14, with the right sign in 10 of 11 changes over 0.1 eV. Lone atoms' binding, nearly all on metals, had a median error of 26% (0.53 eV; always guessing the measured median gives 15%), too strong in 21 of 26, with the right sign in 48 of 62 changes over 0.1 eV. Whether the flat cluster of six is the lower gave the observed wetting in 50 of 59 pairs, and wrongly said 'wets' in 9 and 'does not wet' in 0, while guessing that metals alone are wetted gets 50. No nitride, silica or passivated face was among these. The search can miss a form's lowest cluster, and the slab, its mesh or a sheet's cell can be too small. A search of twice the effort from another seed, on 25 random pairs whose surface mostly stays intact, ended over 0.1 eV lower for 8 of 129 structures and as much higher for 1 (by at most 1.2 eV, or 11% of that one's binding against free atoms). It found 6 forms that the first hadn't, and missed 3. With a denser mesh (and a metal one layer thicker) or a wider sheet, the binding per atom of 12 clusters of four against free atoms moved by at most 0.09 eV (2%). Heaped less flat moved by at most 0.11 eV (10% of its mean size), but for one case whose new search missed the lowest heap, by 2.0 eV."], "members": [{"member": "2 atoms", "note": "Its own record lists doubts.", "PBEsol": -0.67, "r²SCAN+rVV10": -0.63, "RPBE": -0.95}, {"member": "3 atoms", "note": "Its own record lists doubts.", "PBEsol": -0.74, "r²SCAN+rVV10": -0.69, "RPBE": -0.97}, {"member": "4 atoms", "note": "Its own record lists doubts.", "PBEsol": -0.77, "r²SCAN+rVV10": -0.72, "RPBE": -1.0}, {"member": "5 atoms", "note": "Its own record lists doubts.", "PBEsol": -0.8, "r²SCAN+rVV10": -0.76, "RPBE": -1.01}, {"member": "6 atoms", "note": "Its own record lists doubts.", "PBEsol": -0.85, "r²SCAN+rVV10": -0.81, "RPBE": -1.04}], "agreement": {"margin": 0.04, "all methods": {"on_each_member's_sign": {"agree": 5, "disagree": 0}, "on_each_pair's_order": {"agree": 4, "disagree": 0, "too_close_to_tell": 6}}, "r²SCAN+rVV10 against PBEsol": {"on_each_member's_sign": {"agree": 5, "disagree": 0}, "on_each_pair's_order": {"agree": 8, "disagree": 0, "too_close_to_tell": 2}, "mean_difference": 0.044, "mean_absolute_difference_as_percent_of_the_mean_size": 5.7, "mean_absolute_difference_in_changes_between_members_as_percent_of_their_mean_size": 7.1}, "RPBE against PBEsol": {"on_each_member's_sign": {"agree": 5, "disagree": 0}, "on_each_pair's_order": {"agree": 4, "disagree": 0, "too_close_to_tell": 6}, "mean_difference": -0.228, "mean_absolute_difference_as_percent_of_the_mean_size": 29.8, "mean_absolute_difference_in_changes_between_members_as_percent_of_their_mean_size": 47.6}}}, {"quantity": "heaped less flat, for the whole cluster (positive if flat is lower), in eV", "methods_and_checks": ["Slab DFT in our DFT code, on the lowest flat and heaped clusters that a search with learned potentials and DFT found. Each semilocal method relaxed those, and any hybrid's or VASP's values are single points. A positive binding is a gain. One that breaks or much stretches a bond of the slab counts as reacted, and is used only where no other was found, or where most clusters react. A cluster is heaped if an atom sits on top of others, or stands over 1.2 Å above one and clearly further from the slab, so an upright one counts. Any other is called flat, and can be tilted, puckered or even three-dimensional. Either may be a saddle. This method missed our own marks against measurements. In r²SCAN+rVV10, dimers' binding on metals had a median error of 47% (0.09 eV; always guessing the measured median gives 34%), too strong in 6 of 14, with the right sign in 10 of 11 changes over 0.1 eV. Lone atoms' binding, nearly all on metals, had a median error of 26% (0.53 eV; always guessing the measured median gives 15%), too strong in 21 of 26, with the right sign in 48 of 62 changes over 0.1 eV. Whether the flat cluster of six is the lower gave the observed wetting in 50 of 59 pairs, and wrongly said 'wets' in 9 and 'does not wet' in 0, while guessing that metals alone are wetted gets 50. No nitride, silica or passivated face was among these. The search can miss a form's lowest cluster, and the slab, its mesh or a sheet's cell can be too small. A search of twice the effort from another seed, on 25 random pairs whose surface mostly stays intact, ended over 0.1 eV lower for 8 of 129 structures and as much higher for 1 (by at most 1.2 eV, or 11% of that one's binding against free atoms). It found 6 forms that the first hadn't, and missed 3. With a denser mesh (and a metal one layer thicker) or a wider sheet, the binding per atom of 12 clusters of four against free atoms moved by at most 0.09 eV (2%). Heaped less flat moved by at most 0.11 eV (10% of its mean size), but for one case whose new search missed the lowest heap, by 2.0 eV."], "members": [{"member": "4 atoms", "note": "Its own record lists doubts.", "PBEsol": 2.42, "r²SCAN+rVV10": 2.47, "RPBE": 2.24}, {"member": "5 atoms", "note": "Its own record lists doubts.", "PBEsol": 2.51, "r²SCAN+rVV10": 2.56, "RPBE": 2.18}, {"member": "6 atoms", "note": "Its own record lists doubts.", "PBEsol": 2.75, "r²SCAN+rVV10": 2.74, "RPBE": 2.34}], "agreement": {"margin": 0.05, "all methods": {"on_each_member's_sign": {"agree": 3, "disagree": 0}, "on_each_pair's_order": {"agree": 2, "disagree": 1}}, "r²SCAN+rVV10 against PBEsol": {"on_each_member's_sign": {"agree": 3, "disagree": 0}, "on_each_pair's_order": {"agree": 3, "disagree": 0}, "mean_difference": 0.03, "mean_absolute_difference_as_percent_of_the_mean_size": 1.4, "mean_absolute_difference_in_changes_between_members_as_percent_of_their_mean_size": 18.2}, "RPBE against PBEsol": {"on_each_member's_sign": {"agree": 3, "disagree": 0}, "on_each_pair's_order": {"agree": 2, "disagree": 1}, "mean_difference": -0.307, "mean_absolute_difference_as_percent_of_the_mean_size": 12.0, "mean_absolute_difference_in_changes_between_members_as_percent_of_their_mean_size": 69.7}}}]}